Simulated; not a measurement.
{"title": "Diffusion of F through VC, as an interstitial", "series": ["F in conducting carbides, between the sites", "Light impurities in VC, between the sites"], "method": "Plane-wave PAW DFT in VASP 6.6.1, in a neutral periodic cell of the ideal crystal, of fixed size, with no spin–orbit coupling. The supercells have no spin, though PBEsol tested the guest's main structures for a moment. The learned potentials PET-MAD-S 1.6 and PET-OMAD-S 1.0 proposed structures and shaped the optimiser's steps, and give none of the values. r²SCAN relaxed them with quicker settings: a coarse 2×2×2 k-mesh, a smearing of 0.2 eV, a cutoff of 400 eV, and softer PAW datasets, some with fewer semicore shells. Those also gave the guest's force constants, by central differences with the host held still. Its final energies are single points at 500 eV, with the recommended or harder datasets, on a 5×5×5 mesh in the coarse mesh's density (Harris's energy), extrapolated from a smearing of 0.1 eV to none. For those each structure was given any symmetry that it had within 0.1 Å, and stretched to those datasets' lattice, which was relaxed at 800 eV. r²SCAN+rVV10, PBEsol and RPBE gave single points at those structures on the coarse mesh, stretched to each one's own lattice (for r²SCAN+rVV10 only to first order, by the pressure), and take r²SCAN's correction for the mesh and its force constants. Each relaxed its own gases and elements.", "search": "Between them the potentials found 55 forms and tried 324 paths. r²SCAN's runs on those that could matter numbered 70 for single points, 1 for relaxations and 8 for searches for saddles. Each new saddle that converged was followed down to its ends. Twenty random cases were searched again, harder and from another seed but with the same potentials. They gave no path that was over 0.02 eV (1%) lower. The guest may push out a host atom that stays near, but the crystal has no other defect. In a real film, grain boundaries are often much faster than the lattice.", "definitions": "A migration barrier is the highest saddle of the lowest path found on which the guest can travel without end in those directions, over its lowest form. Directions are on the conventional cell's three axes. The diffusivity is a lone interstitial's, from harmonic transition-state theory for each hop found, summed over the crystal's network of them. It counts only the guest's own vibrations, and leaves out the host's, tunnelling, recrossing, expansion, melting and changes of phase. The theory fails where a barrier is under a few kT, and an error of 0.1 eV is 0.75 decades at 400 °C. The activation energy and D₀ are those of the tangent to ln D against 1/kT. The permeability is the interstitials' steady flux times a film's thickness, with 1 bar of each named gas on one side and no guest on the other. It assumes a dilute solution, surfaces in equilibrium with the gases, and that no compound of the guest forms, so under a reactive gas it's only a coefficient, to be scaled down to the guest's real activity. A relaxation volume is the defect's swelling of the crystal at a fixed shape: the rise in the cell's pressure times its volume, over the bulk modulus for an even scaling of the perfect crystal. A free crystal's can differ much where the crystal is anisotropic or its atoms shift under pressure, and a small one even in sign. The strain energy is roughly what the even swelling would release, and hasn't been taken off.", "known_errors": "We found no sound measurement for this sort of guest and host, so these values are unchecked. In tests, a still finer mesh moved barriers by up to 0.04 eV (3%) in eight cases, harder datasets at 600 eV by up to 0.01 eV (1%) in six, and a self-consistent density by as much in five. The fine mesh's own correction can be 0.2 eV (about 10%), so the path that the coarse one chose may not be quite the lowest. The cell's size wasn't tested. Relaxation volumes come from the coarse mesh, and were up to 12% off for five interstitials, and probably about 20% for copper's vacancy, though one doubtful test gave 50%. A hop that seemed to lie well under the highest had only one single point, which can miss its top.", "doubts": ["In tests with spin in another program, r²SCAN gave this crystal moments, alone or around a vacancy, which are probably an error of that functional. These runs leave them out.", "Some of these results are doubtful; see the notes after them."], "host": {"name": "VC", "structure": "rock salt", "space_group": "Fm-3m (225)", "r²SCAN lattice constants, Å": [4.147, 4.147, 4.147], "r²SCAN bulk modulus, under a uniform stretch with no relaxation, GPa": 322, "supercell": "128 sites, about 12 Å or more from their images", "formation energy, eV per atom": {"r²SCAN": -0.58, "r²SCAN+rVV10": -0.59, "PBEsol": -0.53, "RPBE": -0.48}, "r²SCAN mean Bader charges, e": {"V": 1.58, "C": -1.58}}, "traps": "In r²SCAN, the C vacancy binds this guest by 2.70 eV. In r²SCAN, the V vacancy binds this guest by 3.47 eV. That vacancy isn't a plain one: when alone a host atom leaves its site, and with the guest a host atom leaves its site. With vacancies in equilibrium, r²SCAN has at most about 10^-24 of the guests as interstitials at 400 °C. So a measured diffusivity would be that much lower, unless the guest moves faster with vacancies, which wasn't calculated. Such traps lower the effective diffusivity, but not the steady permeation by interstitials.", "values": {"migration barrier in all three dimensions, eV": {"static": {"r²SCAN": 4.0, "r²SCAN+rVV10": 4.16, "PBEsol": 3.84, "RPBE": 3.49}, "with zero-point energies": {"r²SCAN": 4.01, "r²SCAN+rVV10": 4.17, "PBEsol": 3.85, "RPBE": 3.51}}, "agreement": "r²SCAN, r²SCAN+rVV10, PBEsol and RPBE put the lowest static barrier from 3.49 to 4.16 eV, a spread of 17% of r²SCAN's value.", "diffusivity": {"log₁₀ D, with D in m²/s": {"100 °C": {"r²SCAN": -60.7, "r²SCAN+rVV10": -62.8, "PBEsol": -58.4, "RPBE": -53.6}, "400 °C": {"r²SCAN": -36.4, "r²SCAN+rVV10": -37.6, "PBEsol": -35.1, "RPBE": -32.5}, "800 °C": {"r²SCAN": -25.2, "r²SCAN+rVV10": -25.9, "PBEsol": -24.4, "RPBE": -22.7}}, "activation energy at 400 °C, eV": {"r²SCAN": 4.03, "r²SCAN+rVV10": 4.19, "PBEsol": 3.87, "RPBE": 3.51}, "log₁₀ D₀ at 400 °C, with D₀ in m²/s": {"r²SCAN": -6.2, "r²SCAN+rVV10": -6.2, "PBEsol": -6.2, "RPBE": -6.2}}, "log₁₀ of the permeability, in atoms m⁻¹ s⁻¹": {"under F₂": {"100 °C": {"r²SCAN": -33.9, "r²SCAN+rVV10": -36.3, "PBEsol": -35.8, "RPBE": -31.8}, "400 °C": {"r²SCAN": -10.2, "r²SCAN+rVV10": -11.5, "PBEsol": -11.2, "RPBE": -9.0}, "800 °C": {"r²SCAN": 0.9, "r²SCAN+rVV10": 0.0, "PBEsol": 0.2, "RPBE": 1.6}}, "under HF and H₂": {"100 °C": {"r²SCAN": -71.4, "r²SCAN+rVV10": -73.7, "PBEsol": -72.9, "RPBE": -67.5}, "400 °C": {"r²SCAN": -31.1, "r²SCAN+rVV10": -32.4, "PBEsol": -31.9, "RPBE": -28.9}, "800 °C": {"r²SCAN": -12.3, "r²SCAN+rVV10": -13.2, "PBEsol": -12.9, "RPBE": -11.0}}}}, "the lowest form, in r²SCAN": {"form": "The guest is on a site of C, 0.24 Å from its centre. An atom of C (2.4 Å from the guest) lies off the sites, or shares one.", "guest's nearest atoms' distances, Å": {"V": [2.17, 2.17, 2.17, 2.43, 2.43, 2.43], "C": [2.39, 2.75, 2.75, 2.75]}, "guest's Bader charge, e": -0.86, "guest's Bader volume, Å³": 9.1, "quanta of the guest's vibrations, meV": [32, 32, 42], "relaxation volume, Å³": 11.5, "strain energy of the fixed cell, eV": 0.12, "atoms around the guest (x y z from it, Å)": "V -0.13 -2.17 -0.13; V -0.13 0.13 2.17; V 2.17 0.13 -0.13; C -1.38 1.38 -1.38; V -2.43 0.04 -0.04; V -0.04 0.04 -2.43; V -0.04 2.43 -0.04; C 1.94 -1.94 -0.13; C 1.94 0.13 1.94; C -0.13 -1.94 1.94; C -0.13 -1.96 -2.20; C -0.13 2.20 1.96; C 1.96 0.13 -2.20; C 1.96 2.20 -0.13; C -2.20 -1.96 -0.13; C -2.20 0.13 1.96; C -2.13 0.28 -2.13; C -2.13 2.13 -0.28; C -0.28 2.13 -2.13; V 1.92 -1.92 1.92; V 1.90 -1.90 -2.18; V 1.90 2.18 1.90"}, "the highest saddle for travel in all three dimensions, in r²SCAN": {"on a hop in which": "the guest moves 2.1 Å", "form": "The guest lies 1.46 Å from the nearest site, which is one of V. Sites with no atom of their own within 0.7 Å: C (1.5 Å from the guest), C (1.5 Å from the guest). An atom of C (2.4 Å from the guest) lies off the sites, or shares one. An atom of C (2.4 Å from the guest) lies off the sites, or shares one.", "guest's nearest atoms' distances, Å": {"V": [1.83, 1.88]}, "guest's Bader charge, e": -0.81, "guest's Bader volume, Å³": 9.0, "quanta of the guest's vibrations across the path, meV": [40, 90], "relaxation volume, Å³": 21.6, "strain energy of the fixed cell, eV": 0.41, "atoms around the guest (x y z from it, Å)": "V 1.29 -1.29 0.00; V -1.33 1.33 0.00; C -2.01 -0.10 -1.36; C 0.10 2.01 1.36; C -0.90 1.13 2.04; C -1.13 0.90 -2.04; C 1.08 -1.11 2.08; C 1.11 -1.08 -2.08; V -1.01 -1.05 2.26; V 1.05 1.01 -2.26; V 1.24 0.82 2.36; V -0.82 -1.24 -2.36; C 1.06 -3.17 0.00; C 3.17 -1.06 0.00; V -3.22 -1.03 0.08; V 1.03 3.22 -0.08; V -1.04 -3.28 0.00; V 3.28 1.04 0.00; C -3.25 1.17 0.06; C -1.17 3.25 -0.06"}, "path": {"about": "These hops can be repeated without end, with any steps between forms that differ by under 0.35 Å, which are taken to have no barrier and aren't listed. Energies here are r²SCAN's with the quicker settings, which can be 0.1 eV or more off, over form A, which is the lowest. A form with no energy wasn't fully relaxed in DFT, and its shape may be a learned potential's.", "forms": {"A": {"energy, eV": 0.0, "form": "The guest is on a site of C, 0.24 Å from its centre. An atom of C (2.4 Å from the guest) lies off the sites, or shares one.", "guest's nearest atoms' distances, Å": {"V": [2.17, 2.17, 2.17, 2.43, 2.43, 2.43], "C": [2.39, 2.75, 2.75, 2.75]}}, "B": {"energy, eV": null, "form": "The guest is on a site of C, 0.3 Å from its centre. Site with no atom of its own within 0.7 Å: C (2.8 Å from the guest). An atom of C (2.4 Å from the guest) lies off the sites, or shares one. An atom of C (3.7 Å from the guest) lies off the sites, or shares one.", "guest's nearest atoms' distances, Å": {"V": [2.09, 2.14, 2.26, 2.38, 2.5, 2.5], "C": [2.4, 2.64]}}, "C": {"energy, eV": null, "form": "The guest is on a site of C, 0.32 Å from its centre. Site with no atom of its own within 0.7 Å: C (2.8 Å from the guest). An atom of C (2.4 Å from the guest) lies off the sites, or shares one. An atom of C (3.4 Å from the guest) lies off the sites, or shares one.", "guest's nearest atoms' distances, Å": {"V": [2.06, 2.11, 2.3, 2.41, 2.5, 2.56], "C": [2.41, 2.64]}}, "D": {"energy, eV": null, "form": "The guest is on a site of C, 0.54 Å from its centre. Site with no atom of its own within 0.7 Å: C (2.5 Å from the guest). An atom of C (2.3 Å from the guest) lies off the sites, or shares one. An atom of C (3.0 Å from the guest) lies off the sites, or shares one.", "guest's nearest atoms' distances, Å": {"V": [1.98, 2.08, 2.16, 2.58], "C": [2.34, 2.53]}}}, "hops": [{"from": "A", "to": "B", "in which": "an atom of C moves 1.69 Å", "top, eV": 3.54}, {"from": "B", "to": "C", "in which": "an atom of C moves 0.48 Å", "top, eV": 3.5}, {"from": "D", "to": "D", "in which": "the guest moves 2.1 Å", "top, eV": 3.85}, {"from": "C", "to": "B", "in which": "an atom of C moves 0.48 Å", "top, eV": 3.5}, {"from": "B", "to": "A", "in which": "an atom of C moves 1.69 Å", "top, eV": 3.54}]}, "notes_on_the_results": {"doubts": ["The fixed cell holds 0.41 eV of strain with the highest saddle, and in a larger one its energy would probably be lower by half of that or more.", "So high a barrier has many rival paths, and may be too high."]}, "run_times": ["a perfect crystal, relaxed in r²SCAN in VASP, 4 runs (1 to 2 atoms): 64 to 152 s each on 32 vCPUs (AMD EPYC, Intel Xeon).", "a perfect crystal, relaxed in PBEsol in VASP, 3 runs (1 to 2 atoms): 40 to 49 s each on 32 vCPUs (AMD EPYC).", "a perfect crystal, relaxed in RPBE in VASP, 3 runs (1 to 2 atoms): 35 to 57 s each on 32 vCPUs (AMD EPYC, Intel Xeon).", "a perfect crystal, relaxed in r²SCAN+rVV10 in VASP, 3 runs (1 to 2 atoms): 68 to 111 s each on 32 vCPUs (AMD EPYC).", "a reference gas, relaxed in r²SCAN in VASP, with its vibrations, 3 runs (2 atoms): 197 to 355 s each on 16 vCPUs (AMD EPYC, Intel Xeon).", "a reference gas, relaxed in PBEsol in VASP, with its vibrations, 3 runs (2 atoms): 142 to 195 s each on 16 vCPUs (AMD EPYC, Intel Xeon).", "a reference gas, relaxed in RPBE in VASP, with its vibrations, 3 runs (2 atoms): 90 to 153 s each on 16 vCPUs (AMD EPYC).", "a reference gas, relaxed in r²SCAN+rVV10 in VASP, with its vibrations, 3 runs (2 atoms): 550 to 829 s each on 16 vCPUs (AMD EPYC).", "single points in r²SCAN and r²SCAN+rVV10 in VASP, with Bader charges by critic2, and r²SCAN's levels on the fine mesh, 5 runs (128 to 129 atoms): 6,166 to 9,723 s each on 32 vCPUs (AMD EPYC, Intel Xeon).", "a PBEsol single point in VASP, on the coarse mesh, 5 runs (128 to 129 atoms): 987 to 1,302 s each on 16 vCPUs (AMD EPYC, Intel Xeon).", "a RPBE single point in VASP, on the coarse mesh, 5 runs (128 to 129 atoms): 1,149 to 1,822 s each on 16 vCPUs (AMD EPYC).", "a search for forms and paths with the learned potential PET-MAD-S 1.6, which only proposes structures (129 atoms): 4,691 s on 8 vCPUs (Intel Xeon).", "a search for forms and paths with the learned potential PET-OMAD-S 1.0, which only proposes structures (129 atoms): 3,894 s on 8 vCPUs (Intel Xeon).", "the choice of the next runs, with any further paths from the learned potential PET-MAD-S 1.6, 9 runs: 6 to 19 s each on 4 vCPUs (AMD EPYC, Intel Xeon).", "a r²SCAN single point in VASP, to screen a proposed structure, 70 runs (129 atoms): 622 to 3,125 s each on 16 vCPUs (AMD EPYC, Intel Xeon).", "a r²SCAN relaxation in VASP, with the guest's force constants (129 atoms): 5,672 s on 32 vCPUs (AMD EPYC).", "a r²SCAN search for a saddle in VASP, with the guest's force constants and a descent to its ends, 8 runs (129 atoms): 5,972 to 14,980 s each on 32 vCPUs (AMD EPYC, Intel Xeon).", "PBEsol single points in VASP, with and without spin, 2 runs (129 atoms): 2,223 to 2,344 s each on 16 vCPUs (AMD EPYC, Intel Xeon)."]}